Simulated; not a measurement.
{"formula": "Sr2C3", "space_group": "Fdd2", "property": "infrared spectrum", "method": {"name": "r²SCAN, from the harmonic vibrations at Γ and the Born charges", "program": "dft", "known_error": "In our tests of r²SCAN on 200 measured infrared and Raman lines of 41 crystals, half of the frequencies were within 1.6% and nine in ten within 7%, soft ones worst, but no intensity was compared with a measurement."}, "notes": ["By symmetry, the optical modes are 7A2, seen in Raman spectra alone; and 6A1 + 7B1 + 7B2, seen in both Raman and infrared spectra.", "Only a few kinds of bond are examined in naming a mode's motion, so it may also stretch others.", "The lines are at their harmonic, transverse frequencies. Stability away from Γ wasn't calculated. Intensities are areas, averaged over directions and for a mole of the formula as it's written. A relative one has the largest as 100, and is null where symmetry forbids the line. Brackets give the direction of the field that is absorbed. Only the main shares of the kinetic energy are given.", "The remaining notes are on the crystal's structure and ground state.", "The gap in r²SCAN is typically 20 to 30% too narrow, by our tests."], "caution": "Some of these results are doubtful; see the notes after them.", "values": {"infrared_active_lines": 20, "strongest_line_cm-1": 1699, "its_intensity_km_per_mol": 2647, "total_intensity_km_per_mol": 6364, "highest_polar_longitudinal_frequency_cm-1": 1755, "lines": [{"frequency_cm-1": 29, "symmetry": "A2", "relative_intensity": null, "raman_active": true, "kinetic_energy": "Sr 84%, C 16%"}, {"frequency_cm-1": 99, "symmetry": "B2 (∥ b)", "relative_intensity": 0, "raman_active": true, "kinetic_energy": "Sr 93%"}, {"frequency_cm-1": 107, "symmetry": "B1 (∥ a)", "relative_intensity": 0, "raman_active": true, "kinetic_energy": "Sr 90%"}, {"frequency_cm-1": 120, "symmetry": "B2 (∥ b)", "relative_intensity": 0, "raman_active": true, "kinetic_energy": "Sr 91%"}, {"frequency_cm-1": 132, "symmetry": "A1 (∥ c)", "relative_intensity": 0, "raman_active": true, "kinetic_energy": "Sr 100%"}, {"frequency_cm-1": 135, "symmetry": "B1 (∥ a)", "relative_intensity": 0, "raman_active": true, "kinetic_energy": "Sr 98%"}, {"frequency_cm-1": 143, "symmetry": "A1 (∥ c)", "relative_intensity": 0, "raman_active": true, "kinetic_energy": "Sr 97%"}, {"frequency_cm-1": 151, "symmetry": "A2", "relative_intensity": null, "raman_active": true, "kinetic_energy": "Sr 97%"}, {"frequency_cm-1": 162, "symmetry": "A2", "relative_intensity": null, "raman_active": true, "kinetic_energy": "Sr 99%"}, {"frequency_cm-1": 212, "symmetry": "B1 (∥ a)", "relative_intensity": 18, "raman_active": true, "kinetic_energy": "C 85%", "motion": "shifts C₃ groups"}, {"frequency_cm-1": 223, "symmetry": "B2 (∥ b)", "relative_intensity": 7, "raman_active": true, "kinetic_energy": "C 92%"}, {"frequency_cm-1": 237, "symmetry": "B1 (∥ a)", "relative_intensity": 11, "raman_active": true, "kinetic_energy": "C 88%", "motion": "turns C₃ groups"}, {"frequency_cm-1": 242, "symmetry": "B2 (∥ b)", "relative_intensity": 0, "raman_active": true, "kinetic_energy": "C 91%", "motion": "shifts C₃ groups"}, {"frequency_cm-1": 252, "symmetry": "A2", "relative_intensity": null, "raman_active": true, "kinetic_energy": "C 83%, Sr 17%", "motion": "shifts C₃ groups"}, {"frequency_cm-1": 253, "symmetry": "A1 (∥ c)", "relative_intensity": 14, "raman_active": true, "kinetic_energy": "C 90%"}, {"frequency_cm-1": 274, "symmetry": "A1 (∥ c)", "relative_intensity": 11, "raman_active": true, "kinetic_energy": "C 91%", "motion": "turns C₃ groups"}, {"frequency_cm-1": 275, "symmetry": "B2 (∥ b)", "relative_intensity": 16, "raman_active": true, "kinetic_energy": "C 85%", "motion": "shifts C₃ groups"}, {"frequency_cm-1": 322, "symmetry": "B1 (∥ a)", "relative_intensity": 6, "raman_active": true, "kinetic_energy": "C 98%", "motion": "shifts C₃ groups"}, {"frequency_cm-1": 340, "symmetry": "A2", "relative_intensity": null, "raman_active": true, "kinetic_energy": "C 97%", "motion": "turns C₃ groups"}, {"frequency_cm-1": 629, "symmetry": "B2 (∥ b)", "relative_intensity": 0, "raman_active": true, "kinetic_energy": "C 100%", "motion": "bends C₃ groups"}, {"frequency_cm-1": 632, "symmetry": "B1 (∥ a)", "relative_intensity": 0, "raman_active": true, "kinetic_energy": "C 100%", "motion": "bends C₃ groups"}, {"frequency_cm-1": 653, "symmetry": "A2", "relative_intensity": null, "raman_active": true, "kinetic_energy": "C 99%", "motion": "bends C₃ groups"}, {"frequency_cm-1": 653, "symmetry": "A1 (∥ c)", "relative_intensity": 0, "raman_active": true, "kinetic_energy": "C 99%", "motion": "bends C₃ groups"}, {"frequency_cm-1": 1165, "symmetry": "A1 (∥ c)", "relative_intensity": 0, "raman_active": true, "kinetic_energy": "C 100%", "motion": "stretches C–C symmetrically"}, {"frequency_cm-1": 1165, "symmetry": "A2", "relative_intensity": null, "raman_active": true, "kinetic_energy": "C 100%", "motion": "stretches C–C symmetrically"}, {"frequency_cm-1": 1685, "symmetry": "B2 (∥ b)", "relative_intensity": 57, "raman_active": true, "kinetic_energy": "C 100%", "motion": "stretches C–C antisymmetrically"}, {"frequency_cm-1": 1699, "symmetry": "B1 (∥ a)", "relative_intensity": 100, "raman_active": true, "kinetic_energy": "C 100%", "motion": "stretches C–C antisymmetrically"}]}, "structure": {"cell": {"a": 10.447, "b": 17.592, "c": 4.109}, "sites": [["Sr", "16b", 0.1092, 0.1886, 0], ["C", "8a", 0, 0, 0.2448], ["C", "16b", 0.1037, 0.0438, 0.2431]], "relaxed_in": "r²SCAN", "starting_structure": "a guess, made by putting other elements into another crystal's structure, and relaxing or resizing it with learned potentials"}, "ground_state": {"method": "r²SCAN", "program": "dft", "energy_above_hull_meV_per_atom": 22, "magnetic_order": "none"}, "notes_on_the_results": {"notes": ["The Born charges, as means over directions and each element's atoms, are 2.31 for Sr and −1.54 for C. A line's dipole needn't follow from the mean Born charges, since their principal values run from 1.86 to 2.84 for Sr and from −4.38 to 4.42 for C.", "In this method a strain lowers the structure's energy, so it is mechanically unstable, and these values are for it undistorted.", "The remaining notes are on the crystal's structure and ground state.", "The crystal lies 22 meV per atom above another structure of this formula, one from our own calculations in space group C2/m."]}, "run_times": {"this_property": ["r²SCAN DFPT Γ-point phonons, permittivity and Born charges with their ground state (10 atoms, 80 k-points, further k-points of its own for the field's response): 31 s on 16 vCPUs (Intel Xeon)."]}}